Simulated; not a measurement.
{"material": "Pm-3n Mo₃Si(100) on Fm-3m CaTe(100)", "family": "metals on semiconductors and insulators", "design": {"substrate": "CaTe", "film": "Mo3Si", "fit": 1}, "method": "One abrupt interface between two stoichiometric slabs in vacuum, at 0 K, with the film strained to the substrate. Indices are on the axes of each space group's standard setting. Each crystal was relaxed beforehand in r²SCAN+rVV10 in VASP. The learned potential PET-MAD ranked its faces and endings, and with D3 chose the arrangement, and but for magnetic metals and some other magnets set the film's thinning and inner displacements and each slab's far face, which DFT holds as they are. r²SCAN+rVV10 in our DFT code (PAW, 480 eV, dipole correction) relaxed up to 6 Å on each side of the interface, and the same atoms of each slab alone, for up to three pairs of endings. The values are those of the pair with the highest work of separation less the cost of its two cuts, which is the potential's less what the bare slabs gain in DFT. Band edges are those of the unstrained bulk crystals in HSE06, plus any spin–orbit shift from r²SCAN in VASP, lined up by the atoms' potentials in each slab's middle, and followed to the interface along any field there.", "check_against_measurements": {"summary": "The barriers were compared with published measurements on 249 pairs, whatever face was measured and with a pair's two barriers related by its measured gap, and were 0.45 eV off for electrons and 0.53 for holes (root mean square), with the largest misses on wide gaps. Their differences between two substrates under one metal beat predicting none, though for electrons only narrowly without the gaps of over 5 eV, but those between two metals on one substrate didn't: they were 0.44 eV off against 0.38, though 70% of those measured at 0.2 eV or more had the right sign. The works were compared with those of 62 pairs, mostly from liquid drops on ceramics or glass and then raised by 28% (the median by which the solid metals' calculated surface energies exceed their liquids' measured surface tensions), and were 0.76 J/m² too high on average, most of all on nitrides, SiC and diamond, and their differences were worse than predicting none (1.04 against 0.54 J/m²). The dipole is unchecked. Where two metals' barriers were calculated to differ by 0.65 eV or more, the measured difference was typically a third of that, so a ranking of metals is the calculation's, and may not hold in real contacts. The 25 electron barriers that were calculated at 0.6 eV or less, with 1.5 eV or more for holes, were 0.5 eV too low on average. About a fifth of the library was added after this comparison: most of its magnets, ordered alloys and semimetals, every crystal of over 24 atoms, and those with Pr, Nd or a noble gas. Eleven electron barriers with those metals, seven of them Cr's, were then 0.77 eV off, or 0.43 without Cr on BN, which was 2.2 eV too low. Three more were stopped unfinished.", "properties": {"electron barrier": {"bar": "missed, with an error in a change of substrate of 0.63 eV, against a bar of 0.40 and 1.31 for predicting no change", "least_change_taken_as_resolved": "0.65 eV"}, "hole barrier": {"bar": "missed, with an error in a change of substrate of 0.80 eV, against a bar of 0.40 and 1.71 for predicting no change", "least_change_taken_as_resolved": "0.8 eV"}}, "failed": {"a barrier's change between two metals on one substrate": "an error of 0.44 eV, against a bar of 0.40 and 0.38 for predicting no change", "work of separation": "an error in a change of 1.04 J/m², against a bar of 0.45 and 0.54 for predicting no change"}}, "known_limit": "Against measurements of liquid metals on crystals with a gap, this method's works of separation did worse than predicting no change. They are those of ideal, clean faces, and can be many times the measured ones, above all on diamond, SiC and nitrides. Our DFT code often warns that a k-mesh, which is shifted off Γ, lacks the crystal's symmetry. For 107 bulk crystals with that warning, the HSE06 gaps were within 0.1 eV of VASP's. Its effect on the slabs is untested.", "warnings": ["Nothing tests how far the two crystals would react in time, or whether this interface could be grown. Other faces, endings or oxygen contents can give very different values."], "caution": "Some of these results are doubtful; see the notes after them.", "substrate": {"formula": "CaTe", "space_group": "Fm-3m", "lattice_lengths_A": [6.36, 6.36, 6.36], "face": "(100)", "cells_in_the_ending": 1, "outer_planes_before_relaxing": "CaTe, CaTe at 3.2 Å", "on_the_relaxed_bare_face": "each element's outermost atom lies at a depth of 0.0 Å for Te and 0.2 Å for Ca", "hse06_gap_eV": 2.02, "r2scan_rvv10_gap_without_spin_orbit_coupling_eV": 1.9, "spin_orbit_coupling_included": true, "bare_ionisation_energy_eV": 4.66, "bare_electron_affinity_eV": 2.64}, "film": {"formula": "Mo3Si", "space_group": "Pm-3n", "lattice_lengths_A": [4.884, 4.884, 4.884], "face": "(100)", "cells_in_the_ending": 1, "outer_planes_before_relaxing": "Mo, Mo₂Si at 1.2 Å, Mo at 2.4 Å", "on_the_relaxed_bare_face": "each element's outermost atom lies at a depth of 0.0 Å for Mo and 1.0 Å for Si", "note": "The lattice lengths are the unstrained crystal's, and the bare levels the strained film's.", "bare_work_function_eV": 3.95}, "fit": "4 cells of Mo₃Si(100) on 5 of CaTe(100), with [001] along [01-3], in 101.1 Å² and 140 atoms; the film is strained by +2.9% and +2.9% in the plane and −1.1% along its normal", "values": {"electron_barrier_eV": 0.51, "hole_barrier_eV": 1.51, "work_of_separation_J_per_m2": 1.19, "shortest_distance_across_A": 2.72, "interface_dipole_eV": 0.8}, "standard_errors": {}, "definitions": {"electron_barrier_eV": "The substrate's conduction edge less the Fermi level.", "hole_barrier_eV": "The Fermi level less the substrate's valence edge.", "work_of_separation_J_per_m2": "The energy to part the interface into two relaxed slabs, with the film still strained.", "shortest_distance_across_A": "The shortest distance between an atom of the substrate and one of the film.", "interface_dipole_eV": "How far joining raises the film's levels against the substrate's, from where a common vacuum level puts them."}, "search": ["the learned potential PET-MAD, with D3's dispersion, relaxed 32 placings of 2 pairs of endings, and has a work of separation of 1.13 J/m² for this one", "CaTe ends, before relaxing and in one cell of its face, in CaTe, CaTe at 3.2 Å", "Mo₃Si ends, before relaxing and in one cell of its face, in Mo, Mo₂Si at 1.2 Å, Mo at 2.4 Å"], "other_endings": ["in the same DFT with Mo₃Si ending in Mo₂Si, Mo at 1.2 Å, Mo₂Si at 2.4 Å, which ranks 0.10 J/m² behind: electron barrier 0.74 eV, hole barrier 1.29 eV, dipole +1.25 eV and work of separation 1.11 J/m², with a bare work function of 4.62 eV for Mo₃Si and Mo–Te nearest across (its joined cell's furthest atom, of Te, moved 0.30 Å)"], "bonding": "shortest distance across 2.72 Å (Mo–Te, the film's atom first); contacts within 1.17 times their covalent radii and 0.7 Å of both atoms' shortest: Mo–Te 8.9 per nm² at 2.72–3.10 Å, Mo–Ca 11.9 per nm² at 2.92–3.70 Å, Si–Ca 2.0 per nm² at 3.09–3.20 Å", "structure": {"cell_A": [[4.497, 8.994, 0.0], [-8.994, 4.497, 0.0], [0.0, 0.0, 43.2]], "symbols": "Ca Te Ca Te Ca Te Ca Te Ca Te Ca Te Ca Te Ca Te Ca Te Ca Te Ca Te Ca Te Ca Te Ca Te Ca Te Ca Te Ca Te Ca Te Ca Te Ca Te Ca Te Ca Te Ca Te Ca Te Ca Te Ca Te Ca Te Ca Te Ca Te Ca Te Mo Mo Si Mo Mo Mo Si Mo Mo Mo Si Mo Mo Mo Si Mo Mo Mo Si Mo Mo Mo Si Mo Mo Mo Si Mo Mo Mo Si Mo Mo Mo Si Mo Mo Mo Si Mo Mo Mo Si Mo Mo Mo Si Mo Mo Mo Si Mo Mo Mo Si Mo Mo Mo Si Mo Mo Mo Si Mo Mo Mo Si Mo Mo Mo Si Mo Mo Mo Si Mo Mo Mo Si Mo", "substrate_atoms": 60, "positions_from_the_learned_potential_A": [[-2.24, 6.74, 7.38], [-4.49, 4.5, 7.21], [-4.49, 4.5, 10.42], [-2.25, 6.75, 10.47], [-2.25, 6.75, 13.62], [-4.5, 4.5, 13.62], [-4.5, 4.5, 16.8], [-2.25, 6.75, 16.8], [-2.28, 6.76, 20.01], [-4.46, 4.47, 19.99], [-4.52, 4.35, 23.24], [-2.34, 6.59, 23.27], [-2.24, 11.24, 7.38], [-4.49, 8.99, 7.21], [-4.49, 9.0, 10.42], [-2.25, 11.24, 10.47], [-2.25, 11.24, 13.62], [-4.5, 8.99, 13.62], [-4.5, 8.99, 16.8], [-2.25, 11.24, 16.8], [-2.25, 11.25, 19.79], [-4.52, 9.05, 20.02], [-4.52, 9.25, 23.25], [-2.32, 11.35, 22.74], [-6.74, 6.74, 7.38], [-8.99, 4.5, 7.21], [-8.99, 4.5, 10.42], [-6.74, 6.75, 10.47], [-6.75, 6.75, 13.62], [0.0, 0.0, 13.62], [0.0, 0.0, 16.8], [-6.75, 6.75, 16.8], [-6.68, 6.72, 19.94], [-0.02, 0.03, 20.07], [-8.8, 4.64, 23.38], [-6.53, 6.81, 23.09], [2.25, 6.74, 7.38], [0.0, 4.5, 7.21], [0.01, 4.5, 10.42], [2.25, 6.75, 10.47], [2.25, 6.75, 13.62], [0.0, 4.5, 13.62], [0.0, 4.5, 16.8], [2.25, 6.75, 16.8], [2.24, 6.8, 19.97], [0.01, 4.5, 19.94], [0.04, 4.2, 22.94], [2.01, 6.89, 23.54], [-2.24, 2.25, 7.38], [0.0, 8.99, 7.21], [0.01, 9.0, 10.42], [-2.25, 2.25, 10.47], [-2.25, 2.25, 13.62], [0.0, 8.99, 13.62], [0.0, 8.99, 16.8], [-2.25, 2.25, 16.8], [-2.28, 2.21, 19.98], [-0.02, 8.98, 20.09], [-0.37, 9.05, 23.43], [-2.24, 2.22, 23.37], [-4.5, 4.32, 35.86], [-2.38, 3.27, 35.87], [-2.32, 6.05, 35.99], [-4.56, 7.17, 35.09], [-2.88, 4.93, 33.65], [-1.76, 7.17, 33.65], [-5.69, 4.92, 33.67], [-4.57, 7.17, 32.56], [-4.57, 4.36, 31.32], [-2.32, 3.24, 31.32], [-2.32, 6.05, 31.32], [-4.56, 7.17, 30.15], [-2.87, 4.92, 28.92], [-1.75, 7.17, 28.96], [-5.69, 4.93, 28.93], [-4.56, 7.18, 27.7], [-4.53, 4.39, 26.61], [-2.36, 3.19, 26.48], [-2.36, 6.06, 26.6], [-4.6, 6.84, 25.34], [-2.25, 8.82, 35.86], [-0.13, 7.77, 35.87], [-0.07, 10.54, 35.99], [-2.31, 11.67, 35.09], [-0.63, 9.42, 33.65], [-4.01, 2.67, 33.65], [-3.44, 9.42, 33.67], [-2.32, 11.67, 32.56], [-2.32, 8.86, 31.32], [-0.07, 7.73, 31.32], [-0.07, 10.54, 31.32], [-2.31, 11.68, 30.16], [-0.65, 9.45, 28.95], [-3.98, 2.66, 28.91], [-3.44, 9.42, 28.94], [-2.31, 11.69, 27.73], [-2.34, 8.9, 26.6], [-0.08, 7.83, 26.7], [-0.07, 10.55, 26.45], [-2.43, 11.39, 25.44], [-0.0, 2.07, 35.86], [-6.88, 5.52, 35.87], [-6.81, 8.29, 35.99], [-0.07, 4.92, 35.09], [-7.38, 7.18, 33.65], [-6.25, 9.42, 33.65], [-1.19, 2.68, 33.67], [-0.07, 4.92, 32.56], [-0.07, 2.11, 31.32], [-6.81, 5.48, 31.32], [-6.82, 8.29, 31.32], [-0.07, 4.91, 30.08], [-7.37, 7.16, 28.93], [-6.27, 9.41, 28.92], [-1.2, 2.71, 28.89], [-0.06, 4.89, 27.54], [-0.03, 2.03, 26.65], [-6.83, 5.49, 26.59], [-6.77, 8.26, 26.53], [-0.18, 5.92, 25.25], [2.25, 6.57, 35.86], [-4.63, 10.02, 35.87], [-4.56, 12.79, 35.99], [2.18, 9.42, 35.09], [-5.13, 11.67, 33.65], [-8.5, 4.92, 33.65], [1.06, 7.17, 33.67], [2.18, 9.42, 32.56], [2.18, 6.61, 31.32], [-4.56, 9.98, 31.32], [-4.57, 12.79, 31.32], [2.18, 9.43, 30.15], [-5.13, 11.67, 28.92], [-8.52, 4.91, 28.92], [1.07, 7.14, 28.93], [2.2, 9.42, 27.73], [2.22, 6.62, 26.52], [-4.55, 9.99, 26.62], [-4.56, 12.78, 26.44], [2.15, 9.27, 25.39]], "relaxed_positions_A": [[-2.24, 6.74, 7.38], [-4.49, 4.5, 7.21], [-4.49, 4.5, 10.42], [-2.25, 6.75, 10.47], [-2.25, 6.75, 13.62], [-4.5, 4.5, 13.62], [-4.5, 4.5, 16.8], [-2.25, 6.75, 16.8], [-2.28, 6.79, 20.02], [-4.46, 4.48, 19.95], [-4.51, 4.34, 23.16], [-2.43, 6.69, 23.22], [-2.24, 11.24, 7.38], [-4.49, 8.99, 7.21], [-4.49, 9.0, 10.42], [-2.25, 11.24, 10.47], [-2.25, 11.24, 13.62], [-4.5, 8.99, 13.62], [-4.5, 8.99, 16.8], [-2.25, 11.24, 16.8], [-2.25, 11.26, 19.8], [-4.52, 9.07, 20.01], [-4.57, 9.3, 23.34], [-2.35, 11.38, 22.75], [-6.74, 6.74, 7.38], [-8.99, 4.5, 7.21], [-8.99, 4.5, 10.42], [-6.74, 6.75, 10.47], [-6.75, 6.75, 13.62], [0.0, 0.0, 13.62], [0.0, 0.0, 16.8], [-6.75, 6.75, 16.8], [-6.69, 6.74, 19.94], [-0.02, 0.05, 20.06], [-8.75, 4.7, 23.47], [-6.51, 6.85, 23.03], [2.25, 6.74, 7.38], [0.0, 4.5, 7.21], [0.01, 4.5, 10.42], [2.25, 6.75, 10.47], [2.25, 6.75, 13.62], [0.0, 4.5, 13.62], [0.0, 4.5, 16.8], [2.25, 6.75, 16.8], [2.24, 6.81, 20.01], [-0.0, 4.52, 19.95], [0.07, 4.22, 22.97], [1.94, 6.92, 23.65], [-2.24, 2.25, 7.38], [0.0, 8.99, 7.21], [0.01, 9.0, 10.42], [-2.25, 2.25, 10.47], [-2.25, 2.25, 13.62], [0.0, 8.99, 13.62], [0.0, 8.99, 16.8], [-2.25, 2.25, 16.8], [-2.27, 2.22, 20.01], [-0.01, 9.0, 20.09], [-0.41, 9.1, 23.51], [-2.22, 2.27, 23.45], [-4.47, 4.25, 35.85], [-2.35, 3.2, 35.85], [-2.29, 5.97, 35.97], [-4.53, 7.1, 35.07], [-2.85, 4.85, 33.63], [-1.73, 7.09, 33.63], [-5.66, 4.85, 33.65], [-4.54, 7.1, 32.54], [-4.54, 4.29, 31.3], [-2.29, 3.16, 31.3], [-2.29, 5.97, 31.3], [-4.53, 7.09, 30.11], [-2.84, 4.82, 28.91], [-1.73, 7.11, 28.93], [-5.65, 4.87, 28.91], [-4.54, 7.09, 27.68], [-4.59, 4.26, 26.58], [-2.34, 3.11, 26.43], [-2.45, 5.9, 26.56], [-4.71, 6.65, 25.31], [-2.22, 8.75, 35.85], [-0.1, 7.7, 35.85], [-0.04, 10.47, 35.97], [-2.29, 11.6, 35.07], [-0.6, 9.35, 33.63], [-3.98, 2.6, 33.63], [-3.41, 9.35, 33.65], [-2.29, 11.6, 32.54], [-2.29, 8.79, 31.3], [-0.04, 7.66, 31.3], [-0.04, 10.47, 31.3], [-2.29, 11.59, 30.14], [-0.61, 9.38, 28.93], [-3.97, 2.59, 28.9], [-3.42, 9.33, 28.93], [-2.3, 11.59, 27.77], [-2.3, 8.8, 26.6], [-0.01, 7.79, 26.69], [-0.07, 10.48, 26.39], [-2.38, 11.42, 25.47], [0.03, 2.0, 35.85], [-6.85, 5.45, 35.85], [-6.78, 8.22, 35.97], [-0.04, 4.85, 35.07], [-7.35, 7.1, 33.63], [-6.22, 9.34, 33.63], [-1.16, 2.6, 33.65], [-0.04, 4.85, 32.54], [-0.04, 2.04, 31.3], [-6.78, 5.41, 31.3], [-6.79, 8.22, 31.3], [-0.06, 4.84, 30.02], [-7.36, 7.08, 28.92], [-6.22, 9.32, 28.92], [-1.18, 2.64, 28.86], [-0.0, 4.84, 27.47], [-0.02, 1.98, 26.62], [-6.84, 5.39, 26.57], [-6.73, 8.17, 26.53], [-0.36, 6.04, 25.2], [2.28, 6.5, 35.85], [-4.6, 9.94, 35.85], [-4.53, 12.72, 35.97], [2.21, 9.35, 35.07], [-5.1, 11.6, 33.63], [-8.47, 4.85, 33.63], [1.08, 7.1, 33.65], [2.21, 9.35, 32.54], [2.21, 6.54, 31.3], [-4.53, 9.91, 31.3], [-4.54, 12.72, 31.3], [2.21, 9.36, 30.13], [-5.11, 11.6, 28.91], [-8.49, 4.83, 28.91], [1.11, 7.03, 28.91], [2.24, 9.36, 27.74], [2.25, 6.55, 26.51], [-4.51, 9.9, 26.63], [-4.55, 12.7, 26.39], [2.2, 9.29, 25.43]], "largest_force_eV_per_A": 0.069}, "notes_on_the_results": {"warnings": ["The joined cell has rearranged, moving an atom of Mo in Mo₃Si by 1.2 Å, and another search could end elsewhere."]}, "run_times": ["structure search with the learned potential PET-MAD and D3 (140 atoms): 221 s on 16 vCPUs (AMD EPYC).", "r²SCAN+rVV10 potentials and edges of a bulk crystal in our DFT code (2 atoms): 4 s on 16 vCPUs (AMD EPYC).", "HSE06 band edges of a bulk crystal in our DFT code (2 atoms): 4 s on 16 vCPUs (AMD EPYC).", "r²SCAN+rVV10 relaxation of a slab in our DFT code, 5 runs (60 to 140 atoms): 89 to 713 s each on 16 vCPUs (Intel Xeon).", "r²SCAN+rVV10 single point of a slab in our DFT code, 2 runs (140 atoms): 196 to 209 s each on 60 vCPUs (AMD EPYC).", "r²SCAN+rVV10 single point of a slab in our DFT code, 3 runs (60 to 80 atoms): 93 to 218 s each on 16 vCPUs (Intel Xeon)."]}